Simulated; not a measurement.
{"reaction": "Ni(iPr-dad)2 + CH3 → Ni(CH3CH(CH3)NCHCHNC(CH3)CH3)(iPr-dad) + CH4", "what": "Abstraction in the gas: CH3 takes H from C.", "abbreviations": {"iPr-dad": "1,4-diisopropyl-1,4-diazabutadiene, C8H16N2"}, "about": "One reaction of two uncharged molecules in the gas. The first is a precursor for atomic layer or chemical vapour deposition, a fragment of one or the product of its earlier exchanges, and the other a co-reactant, etchant, by-product or radical that it may meet. Such reactions run where doses overlap, and are only analogues of those on a surface. The reaction was listed by rule, so the same pair may react faster in another way, and its molecules may never have been made. Each is taken as a monomer, though some, such as BH3 and many of Al's, dimerise. Formulas show which atoms are joined, and no multiple bonds.", "method": {"program": "PySCF 2.15.1, in Gaussian basis sets with density fitting. Elements beyond Kr have scalar-relativistic core potentials, and lighter ones no relativity.", "search": "The learned potential OrbMol-v2 searched each molecule's shapes, conformers and spins. It sought the path from random guesses with the bonds half made, and by drawing the free molecules together, and followed each saddle down on both sides. Isomers of one complex are taken to interconvert freely.", "structures": "The lowest few forms of each molecule and the lowest path's saddles were relaxed in ωB97X-D3(BJ), in def2-TZVP with def2-SVP on C and H. So were that path's intermediates, and the reactants' complex and the deepest one where the potential binds them by over 34 kJ/mol, in one whole spin. That functional also gave the harmonic vibrations (by finite differences), the dipoles, the Mayer bond orders and the Hirshfeld charges, whose free atoms are spherical, spin-restricted Hartree–Fock ones."}, "no_result": "Ni(CH3CH(CH3)NCHCHNC(CH3)CH3)(iPr-dad) has no result, as its calculation crashed, or ran out of time or memory. So no path was sought.", "run_times": ["search over shapes, conformers and spins, with the learned potential OrbMol-v2, 2 runs (52 to 53 atoms): 577 to 1,147 s each on 16 vCPUs (AMD EPYC, Intel Xeon).", "a molecule's relaxations in PySCF, with no result as it passed its time limit, 2 runs: 60,004 s each on 32 vCPUs (AMD EPYC).", "ωB97X-D3(BJ) relaxations and vibrations, and single points in four functionals, in PySCF (53 atoms): 46,804 s on 60 vCPUs (Intel Xeon).", "search over shapes, conformers and spins, with the learned potential OrbMol-v2, 2 runs (4 to 5 atoms): 9 to 13 s each on 4 vCPUs (AMD EPYC, Intel Xeon).", "ωB97X-D3(BJ) relaxations and vibrations, and single points in four functionals, in PySCF, 2 runs (4 to 5 atoms): 15 to 17 s each on 4 vCPUs (AMD EPYC).", "a molecule's relaxations in PySCF, with no result as it passed its time limit: 60,004 s on 60 vCPUs (AMD EPYC)."]}